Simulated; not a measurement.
{"step": "SiN(C(CH3)(NCH3))(CH3)* → Me-amd* + Si*", "abbreviations": {"Me-amd": "N,N'-dimethylacetamidinate, C4H9N2"}, "face": "NiSi(111)", "method": "r²SCAN+rVV10 single points in two plane-wave PAW programs, our DFT code and VASP 6.6.1 (at 600 eV, mostly on its GW or hard potentials, with real-space projectors and from a rough start in RPBE), on a saddle and the minima on its two sides, as rev-vdW-DF2 made them from a learned potential's path. They share the slab of 90 atoms, the k-mesh and the smearing. Both values are without spin, so that they can be compared. rev-vdW-DF2 found no moment at the saddle, though r²SCAN may have a lower, magnetic state. The minima needn't be the lowest states of the reactants and products, and a star marks what is adsorbed. This tests the programs, and says nothing of the functional's own error.", "bonded": {"before": "N to 1 Si; Si to 2 Ni and 3 Si", "top": "N to 1 Si (×2); Si to 2 Ni and 3 Si", "after": "N to 1 Si (×2); Si to 3 Ni and 3 Si"}, "top_above_the_minimum_before_it_eV": {"our DFT code": 0.384, "VASP": 0.39, "difference": "0.006 eV, 1.6% of their mean size"}, "top_above_the_minimum_after_it_eV": {"our DFT code": 0.492, "VASP": 0.499, "difference": "0.007 eV, 1.4% of their mean size"}, "run_times": ["r²SCAN+rVV10 single point on a slab in our DFT code, with a search for lower electronic states, 3 runs (106 atoms): 183 to 1,248 s each on 16 vCPUs (AMD EPYC, Intel Xeon)."]}